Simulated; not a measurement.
{"property": "how strain changes a point defect's energies", "host": "zinc-blende InP", "formula": "InP", "defect": "Cd on a site of In paired with Si on a site of In", "symbol": "Cd_In–Si_In", "method": "Plane-wave PAW DFT, in a supercell of 256 sites with one k-point away from Γ, Gaussian smearing of 0.01 eV and no symmetry, at 0 K and without vibrations, dispersion or spin–orbit coupling. Each charge starts from its own lowest site, structure and spin, which a search of many sites, rebonded shapes and random moves had found in r²SCAN and HSE06, without strain and with an older build. HSE06 relaxed the atoms to 0.005 eV/Å without strain, and to 0.01 at each strain of the series. DD-r²SCAN and r²SCAN each moved the atoms again, without strain. Each method has its own lattice and elastic constants, and its cutoff's middle is 390 eV in HSE06, 450 eV in DD-r²SCAN and 450 eV in r²SCAN. DD-r²SCAN is a dielectric-dependent global hybrid on r²SCAN, whose 10.3% of exact exchange is the inverse of r²SCAN's optical permittivity. Each relaxed cell was searched for lower electronic states. A strained one starts from the unstrained structure and magnetic order, so another form may come lower under strain. Dipoles come from the stress less the perfect supercell's, averaged over the defect's own symmetry.", "known_error": "Against measurements, and as a share of their mean size, HSE06 missed the volumes of 12 dopants in Si, Ge, GaAs and diamond by 20% on average, the pressure shifts of 16 levels in Si, Ge, GaAs and InP by 19%, and the traceless dipoles of 6 defects in Si and diamond by 26%, with every clear sign right. Most of those levels' shifts are largely the band's own. No other host was checked, and so no oxide or nitride.", "definitions": "Strain and stress are positive in tension. The conventional cell's a lies along x and its b in the plane of x and y, and tensors are listed as xx, yy, zz, yz, xz and xy. The elastic dipole is minus the formation energy's slope in the strain, with the atoms' chemical potentials fixed. The relaxation volume is that energy's slope in the pressure, where 1 Å³ is 6.24 meV/GPa. It's the crystal's change of volume at a fixed number of sites. An atom's listed neighbours are only its nearest, and may leave out bonds that are over about a tenth longer. Under biaxial strain the crystal is a film on the named plane with a free face, and under uniaxial stress a bar along the named direction with free sides, both by linear elasticity. Slopes are for the printed orientation under each equivalent plane or direction. The series takes at each sign the one that lowers the energy most, as if the defect could turn.", "notes": [], "host_crystal": {"space_group": "F-43m", "a_b_c_Å": {"HSE06": [5.902, 5.902, 5.902], "DD-r²SCAN": [5.892, 5.892, 5.892], "r²SCAN": [5.907, 5.907, 5.907]}, "volume_per_atom_Å3": {"HSE06": 25.7, "DD-r²SCAN": 25.57, "r²SCAN": 25.76}, "bulk_modulus_GPa": {"HSE06": 69, "DD-r²SCAN": 71, "r²SCAN": 68}, "elastic_constants_in_HSE06_GPa": {"C11": 100, "C12": 54, "C44": 47}, "band_gap_eV": {"HSE06": 1.36, "DD-r²SCAN": 1.53, "r²SCAN": 1.03}, "gap_under_pressure_meV_per_GPa": {"HSE06": 88.5, "DD-r²SCAN": 87.7, "r²SCAN": 85.5}}, "states": [{"charge": 0, "net_spin_μB": 0, "structure_in_HSE06": {"point_group_within_0.04_Å": "m", "in_words": "One Cd has 4 P at 2.55 to 2.63 Å, and lies on a site of In, which in the perfect crystal has 4 neighbours at a mean 2.56 Å. One Si has 4 P at 2.28 to 2.32 Å, and lies on a site of In, which in the perfect crystal has 4 neighbours at a mean 2.56 Å.", "nearest_atoms_Å": ["Cd 0.02 1.46 1.46", "Si -0.02 -1.46 -1.46", "P -1.32 -0.14 -0.14", "P -1.33 -2.81 -2.81", "P 1.33 -2.78 -0.12", "P 1.33 -0.12 -2.78", "P 1.47 2.99 0.02", "P 1.47 0.02 2.99", "P -1.46 2.94 2.94"]}, "Bader_charges_and_volumes_in_HSE06": "Cd +0.64 e and 21.9 Å³; Si +1.95 e and 10.4 Å³; the perfect host's In +0.99 e and 21.4 Å³; the perfect host's P -0.99 e and 30.0 Å³", "elastic_dipole_eV": {"HSE06": [-7.9, -7.3, -7.3, 0.2, 0.0, 0.0], "DD-r²SCAN": [-8.0, -7.5, -7.5, 0.2, 0.0, 0.0], "r²SCAN": [-7.9, -7.4, -7.4, 0.2, 0.0, 0.0]}, "relaxation_volume_Å3": {"HSE06": -17.4, "DD-r²SCAN": -17.3, "r²SCAN": -17.7}, "slopes_of_the_formation_energy": {"meV_per_%_of_biaxial_strain": {"(0 0 1), (0 1 0)": {"HSE06": 74, "DD-r²SCAN": 74, "r²SCAN": 72}, "(1 0 0)": {"HSE06": 62, "DD-r²SCAN": 62, "r²SCAN": 61}}, "meV_per_%_of_strain_under_uniaxial_stress": {"[1 1 0], [1 -1 0], [1 0 -1], [1 0 1]": {"HSE06": 36, "DD-r²SCAN": 36, "r²SCAN": 36}, "[0 1 1]": {"HSE06": 29, "DD-r²SCAN": 29, "r²SCAN": 29}, "[0 1 -1]": {"HSE06": 33, "DD-r²SCAN": 32, "r²SCAN": 32}}}}], "agreement_of_the_methods": "Each of the defect's volumes and slopes has 3 methods. Of the 6 that aren't close to zero, they agree on every sign, and their range is a median 2% of the largest size.", "series_in_HSE06": {"hydrostatic_pressure": {"volume_change_%": [-1.5, 0.0, 1.5], "pressure_GPa": [1.08, 0.0, -1.0], "band_gap_eV": [1.456, 1.364, 1.272], "charge_0": {"change_in_formation_energy_meV": [-116, 0, 110], "mean_distance_from_Cd_to_its_4_nearest_P_Å": [2.56, 2.575, 2.59], "mean_distance_from_Si_to_its_4_nearest_P_Å": [2.294, 2.305, 2.316]}}, "biaxial_strain_on_(0 0 1)_unless_another_is_named": {"strain_%": [-2.0, -1.0, 0.0, 1.0, 2.0], "stress_GPa": [-2.05, -0.99, 0.0, 0.94, 1.82], "volume_change_per_unit_strain": 0.93, "band_gap_eV": [1.398, 1.384, 1.364, 1.24, 1.119], "charge_0": {"plane": ["(0 0 1)", "(0 0 1)", null, "(1 0 0)", "(1 0 0)"], "change_in_formation_energy_meV": [-154, -75, 0, 61, 119], "mean_distance_from_Cd_to_its_4_nearest_P_Å": [2.559, 2.567, 2.575, 2.586, 2.598], "mean_distance_from_Si_to_its_4_nearest_P_Å": [2.291, 2.298, 2.305, 2.312, 2.318]}}, "uniaxial_stress_along_[1 1 0]_unless_another_is_named": {"strain_%": [-1.0, 0.0, 1.0], "stress_GPa": [-0.97, 0.0, 0.94], "volume_change_per_unit_strain": 0.46, "band_gap_eV": [1.339, 1.364, 1.302], "charge_0": {"direction": ["[1 1 0]", null, "[0 1 1]"], "change_in_formation_energy_meV": [-37, 0, 28], "mean_distance_from_Cd_to_its_4_nearest_P_Å": [2.571, 2.575, 2.582], "mean_distance_from_Si_to_its_4_nearest_P_Å": [2.302, 2.305, 2.308]}}}, "run_times": ["HSE06 relaxation and search for lower states of the perfect supercell, in the DFT code (256 atoms): 72 s on one H200.", "HSE06 relaxation and search for lower states, in the DFT code (256 atoms): 74 s on one H100.", "HSE06 relaxations and searches for lower states under strain of the perfect supercell, in the DFT code, 5 runs (256 atoms): 112 to 225 s each on one H200.", "HSE06 relaxations and searches for lower states under strain, in the DFT code (256 atoms): 518 s on one H100.", "DD-r²SCAN relaxation and search for lower states of the perfect supercell, in the DFT code (256 atoms): 83 s on one H200.", "DD-r²SCAN relaxation and search for lower states, in the DFT code (256 atoms): 96 s on one H100.", "r²SCAN relaxation and search for lower states of the perfect supercell, in the DFT code (256 atoms): 167 s on 32 vCPUs (AMD EPYC).", "r²SCAN relaxation and search for lower states, in the DFT code (256 atoms): 364 s on 32 vCPUs (AMD EPYC 9755)."]}